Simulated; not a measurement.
{"material": "P-3m1 Ge₂Sb₂Te₅(0001) on R-3m RbLaS₂(0001)", "family": "junctions of semiconductors and insulators", "design": {"substrate": "RbLaS2", "film": "Ge2Sb2Te5", "fit": 1}, "method": "One abrupt interface between two stoichiometric slabs in vacuum, at 0 K, with the film strained to the substrate. Indices are on the axes of each space group's standard setting. Each crystal was relaxed beforehand in r²SCAN+rVV10 in VASP. The learned potential PET-MAD ranked its faces and endings, and with D3 chose the arrangement, and but for magnetic metals and some other magnets set the film's thinning and inner displacements and each slab's far face, which DFT holds as they are. r²SCAN+rVV10 in our DFT code (PAW, 480 eV, dipole correction) relaxed up to 6 Å on each side of the interface, and the same atoms of each slab alone, for up to three pairs of endings. The values are those of the pair with the highest work of separation less the cost of its two cuts, which is the potential's less what the bare slabs gain in DFT. Band edges are those of the unstrained bulk crystals in HSE06, plus any spin–orbit shift from r²SCAN in VASP, lined up by the atoms' potentials in each slab's middle, and followed to the interface along any field there.", "check_against_measurements": {"summary": "The valence offsets were compared with published measurements on 103 pairs, whatever face was measured, and the conduction offsets on 40, many of them derived from measured gaps. They were 0.91 and 0.93 eV off (root mean square). Half of the valence offsets were within 0.38 eV, but 19 missed by over 1 eV, and the worst by 3.9 eV. Sorted afterwards, those with a face that is said to be made neutral by a partly filled plane, or with a warning of a field, did no better than predicting no change, and those with a gap of over 6 eV were about 1.2 eV off. The work and the dipole are unchecked. About a fifth of the library was added after this comparison: most of its magnets, ordered alloys and semimetals, every crystal of over 24 atoms, and those with Pr, Nd or a noble gas.", "properties": {"valence offset": {"bar": "missed, with a mean error in a change of 0.92 eV, against a bar of 0.35 and 1.76 for predicting no change", "least_change_taken_as_resolved": "0.95 eV"}, "conduction offset": {"bar": "missed, with a mean error in a change of 0.70 eV, against a bar of 0.35 and 1.42 for predicting no change", "least_change_taken_as_resolved": "0.95 eV"}}}, "known_limit": "Our DFT code often warns that a k-mesh, which is shifted off Γ, lacks the crystal's symmetry. For 107 bulk crystals with that warning, the HSE06 gaps were within 0.1 eV of VASP's. Its effect on the slabs is untested.", "warnings": ["Spin–orbit coupling may close or invert Ge₂Sb₂Te₅'s gap, which these edges don't allow for, so they may be out by a few tenths of an eV.", "Ge₂Sb₂Te₅ is a small ordered cell, which stands for a crystal whose mixed atoms are usually disordered. Its gap and band edges may differ from a random one's by a few tenths of an eV.", "Nothing tests how far the two crystals would react in time, or whether this interface could be grown. Other faces, endings or oxygen contents can give very different values."], "caution": "Some of these results are doubtful; see the notes after them.", "substrate": {"formula": "RbLaS2", "space_group": "R-3m", "lattice_lengths_A": [4.295, 4.295, 22.82], "face": "(0001)", "cells_in_the_ending": 2, "outer_planes_before_relaxing": "Rb, S₂ at 2.3 Å", "on_the_relaxed_bare_face": "each element's outermost atom lies at a depth of 0.0 Å for Rb, 1.9 Å for S and 3.4 Å for La", "hse06_gap_eV": 3.43, "r2scan_rvv10_gap_without_spin_orbit_coupling_eV": 2.92, "spin_orbit_coupling_included": true, "bare_ionisation_energy_eV": 2.78, "bare_electron_affinity_eV": -0.65}, "film": {"formula": "Ge2Sb2Te5", "space_group": "P-3m1", "lattice_lengths_A": [4.243, 4.243, 17.33], "face": "(0001)", "cells_in_the_ending": 1, "outer_planes_before_relaxing": "Te, Sb at 1.7 Å", "on_the_relaxed_bare_face": "each element's outermost atom lies at a depth of 0.0 Å for Te, 1.7 Å for Sb and 5.3 Å for Ge", "note": "The lattice lengths are the unstrained crystal's, and the bare levels the strained film's.", "hse06_gap_eV": 0.33, "r2scan_rvv10_gap_without_spin_orbit_coupling_eV": 0.37, "spin_orbit_coupling_included": true, "bare_ionisation_energy_eV": 4.74, "bare_electron_affinity_eV": 4.41}, "fit": "2 cells of Ge₂Sb₂Te₅(0001) on 2 of RbLaS₂(0001), with [11-20] along [11-20], in 32.0 Å² and 60 atoms; the film is strained by +1.2% and +1.2% in the plane and −1.1% along its normal", "values": {"valence_offset_eV": -0.04, "conduction_offset_eV": -3.13, "work_of_separation_J_per_m2": 0.22, "shortest_distance_across_A": 3.82, "interface_dipole_eV": 1.92, "alignment": "between types I and II, as the two valence edges are nearly level"}, "standard_errors": {}, "definitions": {"valence_offset_eV": "The film's valence edge less the substrate's.", "conduction_offset_eV": "The film's conduction edge less the substrate's.", "work_of_separation_J_per_m2": "The energy to part the interface into two relaxed slabs, with the film still strained.", "shortest_distance_across_A": "The shortest distance between an atom of the substrate and one of the film.", "interface_dipole_eV": "How far joining raises the film's levels against the substrate's, from where a common vacuum level puts them."}, "search": ["the learned potential PET-MAD, with D3's dispersion, relaxed 32 placings, and has a work of separation of 0.44 J/m² for this one", "RbLaS₂(0001) is made neutral by a partly filled outer plane, and ends, before relaxing and in 2 cells of its face, in Rb, S₂ at 2.3 Å", "Ge₂Sb₂Te₅ ends, before relaxing and in one cell of its face, in Te, Sb at 1.7 Å"], "other_endings": [], "bonding": "shortest distance across 3.82 Å (Te–Rb, the film's atom first); contacts within 1.17 times their covalent radii and 0.7 Å of both atoms' shortest: Te–Rb 9.4 per nm² at 3.82–3.89 Å", "structure": {"cell_A": [[-2.148, 3.72, 0.0], [-6.443, -3.72, 0.0], [0.0, 0.0, 71.68]], "symbols": "Rb S S La La S S Rb Rb S S La La S S Rb Rb S S La La S S Rb Te Sb Te Ge Te Ge Te Sb Te Te Sb Te Ge Te Ge Te Sb Te Te Sb Te Ge Te Ge Te Sb Te Te Sb Te Ge Te Ge Te Sb Te", "substrate_atoms": 24, "positions_from_the_learned_potential_A": [[-4.33, -0.02, 7.71], [-6.42, -1.23, 9.72], [-2.19, -1.26, 9.66], [-2.14, 1.25, 11.16], [-4.32, -2.49, 11.25], [-4.27, 0.02, 12.74], [-0.03, -0.01, 12.73], [-4.3, 2.48, 14.97], [-6.44, -1.24, 14.97], [-4.3, -2.48, 17.25], [-2.15, 1.24, 17.25], [-8.59, 0.0, 18.78], [-4.3, 0.0, 18.78], [-4.3, 2.48, 20.3], [-6.44, -1.24, 20.3], [-2.15, 1.24, 22.58], [-4.3, -2.48, 22.58], [-4.33, -0.02, 24.74], [-6.42, -3.71, 24.76], [-6.47, -1.26, 26.37], [-4.29, 2.48, 26.27], [-2.18, 1.22, 27.74], [-4.27, -2.46, 27.81], [-4.26, 0.02, 29.91], [-4.17, 2.54, 63.97], [-4.18, 0.07, 62.29], [-2.03, 1.3, 60.3], [-2.04, -1.17, 58.66], [-4.18, 0.06, 56.95], [-2.03, 1.31, 55.25], [-4.18, 2.54, 53.6], [-4.18, 0.07, 51.6], [-2.03, 1.3, 49.92], [-4.18, 2.54, 46.84], [-4.18, 0.07, 45.16], [-2.03, 1.3, 43.16], [-2.04, -1.17, 41.52], [-4.18, 0.06, 39.81], [-2.03, 1.31, 38.11], [-4.17, 2.54, 36.43], [-4.15, 0.08, 34.48], [-2.01, 1.31, 32.75], [-6.32, -1.18, 63.97], [-6.33, -3.65, 62.29], [-6.32, 1.3, 60.3], [-6.33, -1.17, 58.66], [-8.47, 0.06, 56.95], [-4.18, -2.41, 55.25], [-6.32, -1.18, 53.6], [-8.48, 0.07, 51.6], [-6.32, 1.3, 49.92], [-6.33, -1.18, 46.84], [-6.33, -3.65, 45.16], [-6.33, 1.3, 43.16], [-6.33, -1.17, 41.52], [-8.47, 0.06, 39.81], [-4.18, -2.41, 38.11], [-6.33, -1.18, 36.43], [-8.49, 0.05, 34.47], [-6.33, 1.3, 32.79]], "relaxed_positions_A": [[-4.33, -0.02, 7.71], [-6.42, -1.23, 9.72], [-2.19, -1.26, 9.66], [-2.14, 1.25, 11.16], [-4.32, -2.49, 11.25], [-4.27, 0.02, 12.74], [-0.03, -0.01, 12.73], [-4.3, 2.48, 14.97], [-6.44, -1.24, 14.97], [-4.3, -2.48, 17.25], [-2.15, 1.24, 17.25], [-8.59, 0.0, 18.78], [-4.3, 0.0, 18.78], [-4.3, 2.48, 20.3], [-6.44, -1.24, 20.3], [-2.15, 1.24, 22.58], [-4.3, -2.48, 22.58], [-4.32, -0.02, 24.81], [-6.42, -3.7, 24.84], [-6.46, -1.25, 26.42], [-4.28, 2.49, 26.32], [-2.18, 1.22, 27.82], [-4.26, -2.46, 27.89], [-4.26, 0.02, 29.89], [-4.18, 2.54, 64.01], [-4.19, 0.06, 62.33], [-2.04, 1.3, 60.34], [-2.05, -1.18, 58.7], [-4.19, 0.06, 56.99], [-2.04, 1.3, 55.29], [-4.19, 2.54, 53.64], [-4.19, 0.06, 51.63], [-2.04, 1.29, 49.95], [-4.19, 2.54, 46.88], [-4.19, 0.06, 45.2], [-2.04, 1.3, 43.19], [-2.05, -1.18, 41.55], [-4.19, 0.06, 39.85], [-2.04, 1.3, 38.14], [-4.18, 2.54, 36.46], [-4.15, 0.08, 34.5], [-2.02, 1.31, 32.79], [-6.33, -1.18, 64.01], [-6.34, -3.66, 62.33], [-6.33, 1.3, 60.34], [-6.34, -1.18, 58.7], [-8.48, 0.06, 56.99], [-4.19, -2.42, 55.29], [-6.33, -1.18, 53.64], [-8.49, 0.06, 51.63], [-6.33, 1.29, 49.95], [-6.34, -1.18, 46.88], [-6.34, -3.66, 45.2], [-6.34, 1.3, 43.19], [-6.34, -1.18, 41.55], [-8.48, 0.06, 39.85], [-4.19, -2.42, 38.14], [-6.33, -1.18, 36.46], [-8.48, 0.06, 34.51], [-6.33, 1.3, 32.83]], "largest_force_eV_per_A": 0.013}, "notes_on_the_results": {"warnings": ["RbLaS₂'s bare levels, and so the dipole, are those of its partly filled plane, and may be far from a real surface's. So may the line-up, where the crystals hardly bond."]}, "run_times": ["structure search with the learned potential PET-MAD and D3 (60 atoms): 153 s on 16 vCPUs (AMD EPYC).", "r²SCAN+rVV10 potentials and edges of a bulk crystal in our DFT code, 2 runs (4 to 9 atoms): 6 to 9 s each on 16 vCPUs (AMD EPYC).", "HSE06 band edges of a bulk crystal in our DFT code, 2 runs (4 to 9 atoms): 11 to 17 s each on 16 vCPUs (AMD EPYC).", "r²SCAN+rVV10 relaxation of a slab in our DFT code, 3 runs (24 to 60 atoms): 21 to 648 s each on 16 vCPUs (AMD EPYC, Intel Xeon).", "r²SCAN+rVV10 single point of a slab in our DFT code, 3 runs (24 to 60 atoms): 19 to 295 s each on 16 vCPUs (AMD EPYC)."]}